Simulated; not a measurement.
{"formula": "AcCO", "space_group": "C2/m", "property": "band gap", "method": {"name": "HSE06, without phonons or spin–orbit coupling, but for the values that name the coupling", "program": "dft", "known_error": "In our tests on crystals other than halides to which it gave 4 to 6 eV, HSE06 missed 14 measured band gaps by 0.4 eV on average, nearly always too narrow, and 28 edges of absorption by as much, either way."}, "notes": ["The change that spin–orbit coupling makes to the gap is from HSE06 made self-consistent with it.", "Coordinates of k are in the reciprocal axes of the conventional cell."], "structure": {"cell": {"a": 7.339, "b": 4.167, "c": 7.582, "beta": 94.96}, "sites": [["Ac", "4i", 0.1828, 0, 0.2094], ["C", "4i", 0.4632, 0, 0.5714], ["O", "4i", 0.1542, 0, 0.8801]], "relaxed_in": "r²SCAN", "starting_structure": "a guess, made by putting other elements into another crystal's structure, and relaxing or resizing it with learned potentials"}, "values": {"band_gap_eV": 4.6, "gap_type": "direct", "valence_top_at": "zone-boundary point k = (0, 0, 0.5)", "conduction_bottom_at": "zone-boundary point k = (0, 0, 0.5)", "least_direct_gap_eV": 4.6, "band_gap_with_spin_orbit_eV": 4.51, "gap_type_with_spin_orbit": "indirect", "least_direct_gap_with_spin_orbit_eV": 4.6}, "ground_state": {"method": "r²SCAN", "program": "dft", "energy_above_hull_meV_per_atom": 0, "band_gap_eV": 3.65, "band_gap_with_spin_orbit_eV": 3.58, "magnetic_order": "none"}, "run_times": {"this_property": ["HSE06 single point with band energies, 2 runs (6 atoms): 10 s (36 k-points, bands at 2 k-points) and 14 s (50 k-points, bands at 10 k-points) on 16 vCPUs (AMD EPYC).", "HSE06+SOC single point with band energies (6 atoms, 36 k-points, bands at 2 k-points): 4.7 min on 16 vCPUs (AMD EPYC).", "Together these used 82 vCPU-minutes."]}}